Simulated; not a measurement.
{"title": "Ordered monolayers of R–OH (R = 1H,1H,2H,2H-perfluorodecyl) on bare Mo(110)", "method": "Plane-wave PAW DFT in VASP 6.6.1, at 0 K with no vibrations. rev-vdW-DF2 relaxed the structures, and r²SCAN+rVV10, optB88-vdW and BEEF-vdW are single points on those. The three vdW-DFs use VASP's recommended PAW datasets at 500 eV, and r²SCAN+rVV10 harder ones at 600 eV. The single points have real-space projectors, a dipole correction and on a metal a finer mesh of k-points than the relaxations. Smearing is Gaussian, of 0.15 eV on a metal and otherwise 0.03, and energies are extrapolated to none. At each density, rigid molecules with extended chains were packed from random starts, the learned potential PET-MAD-S with D3 relaxed and varied the best of those, and DFT relaxed the lowest few. The free molecule is the lowest of up to four conformers, with its chain extended.", "known_errors": "This kind of calculation missed our marks against measured monolayers, each of which was compared at its measured density, or else at the one with the lowest energy per molecule. For 33 layers the change of work function was off by 0.5 to 0.6 eV (69 to 87%, by the functional), mostly too negative, which is about as poor as guessing one value. Only 8 of those were measured from a clean face, and there rev-vdW-DF2 was off by 0.4 eV (56%). The tilts of 22 were off by 23° (109%), mostly too large. The thicknesses of 13 were off by 18%, and the densities of 18 by 19%, both mostly too small. The energies are unchecked. A second, harder search of 55 random layers found a packing over 0.1 eV lower for 3 of them, by up to 0.3 eV (16%). It moved their changes of work function, which depend strongly on the packing, by about 0.14 eV (12%) on average, and by up to 1.6 eV. Finer k-points moved 16 layers' energies by at most 0.02 eV (0.3% on average). The layer is a perfect crystal with at most three molecules in its cell, on a flat face. So small a cell can space the heads unevenly, which overstates a layer's crowding. A real layer has disordered chains, domains and pinholes, and may rebuild the face, as thiolates do on Cu, Ag and Au by binding adatoms. The search started from the stated form of the head, with acidic protons free to move, so another form may be lower. No barrier to forming the layer, or to its falling apart, was calculated. The energies leave out the entropy that a gas loses on binding, and any solvent, so they don't by themselves say which density forms. ", "face": {"name": "bare Mo(110)", "made": "The slab was cut from the bulk crystal, with 4 atomic layers. The lowest 2 are held at the bulk's places. It keeps the lattice constants of r²SCAN+rVV10, and was relaxed again in each layer's own cell."}, "molecule": {"formula": "C₁₀H₅F₁₇O", "smiles": "OCCC(F)(F)C(F)(F)C(F)(F)C(F)(F)C(F)(F)C(F)(F)C(F)(F)C(F)(F)F", "R": "1H,1H,2H,2H-perfluorodecyl"}, "equation": "R–OH → RO* + ½ H₂", "notation": "* marks what is on the face, and a negative energy is downhill from the clean face and the gas. A tilt is from the face's normal, and the thickness runs from the clean face's highest atom to each molecule's highest, both other than H, and is averaged over the cell's molecules. The change of work function is that of the vacuum level over the face, against that under the slab.", "layers": [{"molecules_per_nm²": 3.58, "area_per_molecule_Å²": 28.0, "molecules_in_the_cell": 1, "k_points": "8×8", "energy_of_the_equation_per_molecule_eV": {"rev-vdW-DF2": -2.36, "r²SCAN+rVV10": -2.68, "optB88-vdW": -2.9, "BEEF-vdW": -2.26}, "energy_per_area_in_rev-vdW-DF2_eV_per_nm²": -8.4, "change_of_work_function_eV": {"rev-vdW-DF2": 0.22, "r²SCAN+rVV10": 0.19, "optB88-vdW": 0.25, "BEEF-vdW": 0.34}, "work_function_of_the_clean_slab_eV": {"rev-vdW-DF2": 4.86, "r²SCAN+rVV10": 4.76, "optB88-vdW": 4.85, "BEEF-vdW": 4.79}, "tilt_of_each_tail_degrees": [30], "thickness_Å": 14.0, "gauche_bonds_within_the_cell's_tails": 0, "each_molecule's_bonds_to_the_face_Å": ["O–Mo 2.14, O–Mo 2.22, O–Mo 2.23"], "packings_relaxed_with_the_potential": 54, "DFT's_other_packings_above_it_eV_per_molecule": [0.07, 0.08]}, {"molecules_per_nm²": 2.86, "area_per_molecule_Å²": 34.9, "molecules_in_the_cell": 1, "k_points": "6×8", "energy_of_the_equation_per_molecule_eV": {"rev-vdW-DF2": -2.38, "r²SCAN+rVV10": -2.67, "optB88-vdW": -2.92, "BEEF-vdW": -2.29}, "energy_per_area_in_rev-vdW-DF2_eV_per_nm²": -6.8, "change_of_work_function_eV": {"rev-vdW-DF2": -0.68, "r²SCAN+rVV10": -0.74, "optB88-vdW": -0.67, "BEEF-vdW": -0.57}, "work_function_of_the_clean_slab_eV": {"rev-vdW-DF2": 4.85, "r²SCAN+rVV10": 4.76, "optB88-vdW": 4.84, "BEEF-vdW": 4.79}, "tilt_of_each_tail_degrees": [48], "thickness_Å": 11.8, "gauche_bonds_within_the_cell's_tails": 0, "each_molecule's_bonds_to_the_face_Å": ["O–Mo 2.14, O–Mo 2.23, O–Mo 2.27"], "packings_relaxed_with_the_potential": 58, "DFT's_other_packings_above_it_eV_per_molecule": [0.03, 0.03]}, {"molecules_per_nm²": 2.38, "area_per_molecule_Å²": 41.9, "molecules_in_the_cell": 1, "k_points": "8×5", "energy_of_the_equation_per_molecule_eV": {"rev-vdW-DF2": -2.35, "r²SCAN+rVV10": -2.61, "optB88-vdW": -2.85, "BEEF-vdW": -2.22}, "energy_per_area_in_rev-vdW-DF2_eV_per_nm²": -5.6, "change_of_work_function_eV": {"rev-vdW-DF2": -0.67, "r²SCAN+rVV10": -0.73, "optB88-vdW": -0.65, "BEEF-vdW": -0.57}, "work_function_of_the_clean_slab_eV": {"rev-vdW-DF2": 4.84, "r²SCAN+rVV10": 4.76, "optB88-vdW": 4.85, "BEEF-vdW": 4.8}, "tilt_of_each_tail_degrees": [56], "thickness_Å": 10.4, "gauche_bonds_within_the_cell's_tails": 0, "each_molecule's_bonds_to_the_face_Å": ["O–Mo 2.14, O–Mo 2.22, O–Mo 2.25"], "packings_relaxed_with_the_potential": 80, "DFT's_other_packings_above_it_eV_per_molecule": [0.02, 0.03]}], "between_the_densities": {"molecules_per_nm²_with_the_lowest_energy_per_molecule": {"rev-vdW-DF2": 2.86, "r²SCAN+rVV10": 3.58, "optB88-vdW": 2.86, "BEEF-vdW": 2.86}, "one_density_is_within_0.05_eV_of_the_lowest_in_every_method": true, "energy_of_each_added_molecule_eV": {"from 2.38 to 2.86 per nm²": {"rev-vdW-DF2": -2.6, "r²SCAN+rVV10": -3.0, "optB88-vdW": -3.3, "BEEF-vdW": -2.6}, "from 2.86 to 3.58 per nm²": {"rev-vdW-DF2": -2.2, "r²SCAN+rVV10": -2.7, "optB88-vdW": -2.8, "BEEF-vdW": -2.1}}, "note": "An added molecule's energy is a small difference between two layers, which magnifies their errors several times."}, "structure_of_one_layer": {"molecules_per_nm²": 3.58, "cell_Å": [[-5.446, 0.0, 0.0], [-0.908, -5.134, 0.0], [0.0, 0.0, 42.0]], "atoms_Å": ["Mo -3.63 -1.28 1.00 held", "Mo -2.72 0.00 3.22 held", "Mo -2.72 -3.84 5.47", "Mo -1.90 -2.54 7.63", "Mo -0.91 -1.28 1.00 held", "Mo 0.00 0.00 3.22 held", "Mo -5.45 -3.85 5.47", "Mo -4.52 -2.56 7.67", "Mo -2.72 -3.85 1.00 held", "Mo -1.82 -2.57 3.22 held", "Mo -0.89 -1.31 5.45", "Mo 0.09 0.00 7.63", "Mo -5.45 -3.85 1.00 held", "Mo -4.54 -2.57 3.22 held", "Mo -3.62 -1.28 5.43", "Mo -2.65 -0.08 7.58", "O 0.33 1.70 9.06", "C 0.18 1.70 10.50", "C 1.38 1.00 11.14", "C 1.02 0.56 12.54", "F 0.07 -0.45 12.48", "F 0.44 1.61 13.22", "C 2.23 0.04 13.37", "F 3.17 1.03 13.38", "F 2.74 -1.05 12.69", "C 1.91 -0.39 14.85", "F 1.37 0.70 15.48", "F 0.99 -1.39 14.80", "C 3.14 -0.88 15.69", "F 3.67 -1.97 15.06", "F 4.06 0.12 15.72", "C 2.78 -1.28 17.17", "F 2.25 -0.19 17.79", "F 1.85 -2.28 17.13", "C 4.00 -1.79 18.02", "F 4.53 -2.89 17.41", "F 4.94 -0.80 18.06", "C 3.64 -2.18 19.49", "F 2.71 -3.18 19.48", "F 3.12 -1.09 20.13", "C 4.83 -2.69 20.36", "F 4.36 -3.00 21.59", "F 5.38 -3.80 19.82", "F 5.78 -1.74 20.49", "H 0.09 2.74 10.84", "H -0.76 1.16 10.72", "H 2.25 1.67 11.17", "H 1.65 0.10 10.55"]}, "run_times": ["rev-vdW-DF2 relaxation of a molecule in VASP, with the learned potential PET-MAD-S choosing the steps, 2 runs (33 atoms): 599 to 876 s each on 32 vCPUs (AMD EPYC).", "single points of a molecule in VASP, in rev-vdW-DF2, optB88-vdW, BEEF-vdW (33 atoms): 692 s on 32 vCPUs (AMD EPYC).", "single points of a molecule in VASP, in r²SCAN+rVV10 (33 atoms): 335 s on 32 vCPUs (AMD EPYC).", "rev-vdW-DF2 relaxation of a molecule in VASP, with the learned potential PET-MAD-S choosing the steps (2 atoms): 160 s on 8 vCPUs (AMD EPYC).", "single points of a molecule in VASP, in rev-vdW-DF2, optB88-vdW, BEEF-vdW (2 atoms): 206 s on 8 vCPUs (AMD EPYC).", "single points of a molecule in VASP, in r²SCAN+rVV10 (2 atoms): 183 s on 8 vCPUs (AMD EPYC).", "search over packings with the learned potential PET-MAD-S and D3, 3 runs (48 to 56 atoms): 196 to 288 s each on 16 vCPUs (AMD EPYC, Intel Xeon).", "rev-vdW-DF2 relaxation in VASP, with the learned potential PET-MAD-S choosing the steps, 11 runs (16 to 48 atoms): 1,084 to 3,438 s each on 16 vCPUs (AMD EPYC, Intel Xeon).", "single points in VASP, in rev-vdW-DF2, optB88-vdW, BEEF-vdW, 7 runs (16 to 48 atoms): 2,645 to 3,869 s each on 16 vCPUs (AMD EPYC, Intel Xeon).", "single points in VASP, in r²SCAN+rVV10, 6 runs (16 to 56 atoms): 1,852 to 6,639 s each on 32 vCPUs (AMD EPYC).", "single points in VASP, in rev-vdW-DF2, with spin (48 atoms): 1,209 s on 16 vCPUs (AMD EPYC).", "rev-vdW-DF2 relaxation in VASP, with the learned potential PET-MAD-S choosing the steps, 6 runs (52 to 56 atoms): 2,033 to 6,732 s each on 32 vCPUs (AMD EPYC, Intel Xeon).", "single points in VASP, in rev-vdW-DF2, optB88-vdW, BEEF-vdW, 3 runs (52 to 56 atoms): 3,247 to 4,274 s each on 32 vCPUs (AMD EPYC, Intel Xeon).", "single points in VASP, in rev-vdW-DF2, with spin, 2 runs (52 to 56 atoms): 1,254 to 1,472 s each on 32 vCPUs (AMD EPYC, Intel Xeon)."]}